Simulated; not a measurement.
{"formula": "Ti5Mn2Ga", "space_group": "I4/mmm", "property": "magnetic ordering temperature, exchange couplings and magnons", "method": {"name": "r²SCAN linear response, with a classical Monte Carlo", "program": "The DFT code and UppASD 6.0.2"}, "notes": ["The spins are turned slightly, with all the electrons free to relax, and the energy is mapped on E = −Σ J e·e over pairs of unit vectors, so a positive J favours parallel spins.", "The Curie–Weiss temperature is much rougher than an ordering temperature, and can have the wrong sign where couplings compete.", "A coupling's neighbours are the number of such pairs that an atom of its first site has, on average.", "An element's sites are numbered as they come in the structure.", "The remaining notes are on the crystal's structure and ground state.", "r²SCAN can give a metal moments that are too large, or that the real one lacks, and can choose the wrong order."], "caution": "Some of these results are doubtful; see the notes after them.", "values": {"curie_temperature_K": 445, "mean_field_temperature_K": 551, "curie_weiss_temperature_K": 123, "model_keeps_the_order": true, "magnon_bandwidth_meV": 414, "spin_wave_stiffness_meV_Å2": 559, "exchange_stiffness_pJ_per_m": 6.8, "mean_spins_with_what_they_induce_μB": {"Ti1": 3.42, "Mn": 0.68}, "chief_couplings": [{"pair": "Mn–Mn", "distance_Å": 3.03, "neighbours": 4, "spins": "parallel", "J_meV": 11.1}, {"pair": "Mn–Mn", "distance_Å": 4.28, "neighbours": 4, "spins": "parallel", "J_meV": 5.2}, {"pair": "Ti1–Mn", "distance_Å": 3.24, "neighbours": 2, "spins": "opposed", "J_meV": -21.9}, {"pair": "Ti1–Mn", "distance_Å": 4.48, "neighbours": 8, "spins": "opposed", "J_meV": -6.1}, {"pair": "Ti1–Ti1", "distance_Å": 4.28, "neighbours": 4, "spins": "parallel", "J_meV": 8.8}, {"pair": "Ti1–Ti1", "distance_Å": 6.05, "neighbours": 4, "spins": "parallel", "J_meV": 7.9}]}, "structure": {"cell": {"a": 4.278, "c": 13.083}, "sites": [["Ti", "2a", 0, 0, 0], ["Ti", "8g", 0, 0.5, 0.1415], ["Mn", "4e", 0, 0, 0.2476], ["Ga", "2b", 0, 0, 0.5]], "relaxed_in": "r²SCAN", "starting_structure": "a guess, made by putting other elements into another crystal's structure, and relaxing or resizing it with learned potentials"}, "ground_state": {"method": "r²SCAN", "program": "dft", "energy_above_hull_meV_per_atom": 20, "magnetic_order": "ferrimagnetic"}, "notes_on_the_results": {"notes": ["In this calculation it is a metal. The moments on Ti2 (0.81 μB) and Ga (0.10 μB) count as induced, and not as spins. Induced moments are by Hirshfeld's partitioning. The spins of Mn are given the atoms' own moments, by Hirshfeld's partitioning, since the DFT code's figure for the moment that turns with each is much smaller, or of the other sign. The magnons depend on that choice, and are rough.", "All of one atom's couplings add up to: Ti1 +183, Mn +111 meV. In such a sum each counts as positive where it favours this order. The model fades them out between 12 and 24 Å, and each sum is of the faded ones, though the chief couplings are given whole. In the model, parallel spins lie 73 meV per spin above this order, with the structure held.", "In the model this order is stable against every small turn, so no spiral, canting or other order lies lower.", "Pairs with the small moments of Mn carry 80% of the couplings. Such moments change their size as they turn, which the model leaves out, so the temperatures are rough. In a ferrimagnet the Curie–Weiss temperature describes only the susceptibility far above the transition, and says little about the transition itself.", "The magnons are from linear spin-wave theory without anisotropy. Their stiffness is the geometric mean of three principal values that run from 410 to 650 meV Å². The stiffness is for the crystal's own net moment, which is 1.76 times the sum of the model's spins. The higher magnons would be broadened by the electrons' spin flips.", "The response is on a k-mesh of 864 points, with a smearing of 0.1 eV.", "A metal's distant couplings converge slowly. In our test on 142 metals of up to 16 atoms, by the force theorem, a k-mesh 1.5 times as fine, with the couplings faded out by 36 Å, changed the mean-field temperature by a median 1%. It changed those stiffnesses and magnon speeds that we would give as values by a median 3%, and one in ten by over 14%, and it reversed the order's stability against small turns in 9 of the metals."]}, "run_times": {"this_property": ["r²SCAN single point (8 atoms, 147 k-points, spin-polarised, light settings): 8 s on 4 vCPUs (AMD EPYC).", "r²SCAN single point with exchange couplings (8 atoms, 864 k-points, spin-polarised): 14 min on 8 vCPUs (Intel Xeon).", "UppASD, classical Heisenberg Monte Carlo temperature scan with the model's ground state and spin waves (3 spins and 2,179 couplings per cell, supercells of some thousands of spins): 4.2 min on 4 vCPUs (AMD EPYC).", "Together these used 2.2 vCPU-hours."]}}